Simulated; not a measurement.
{"reaction": "HfI4 + SiH4 → Hf(SiH3)I3 + HI", "what": "Silylation in the gas: the SiH3 of SiH4 takes the place of I on Hf, and that leaves with its H.", "about": "One reaction of two uncharged molecules in the gas. The first is a precursor for atomic layer or chemical vapour deposition, a fragment of one or the product of its earlier exchanges, and the other a co-reactant, etchant, by-product or radical that it may meet. Such reactions run where doses overlap, and are only analogues of those on a surface. The reaction was listed by rule, so the same pair may react faster in another way, and its molecules may never have been made. Each is taken as a monomer, though some, such as BH3 and many of Al's, dimerise. Formulas show which atoms are joined, and no multiple bonds.", "method": {"program": "PySCF 2.15.1, in Gaussian basis sets with density fitting. Elements beyond Kr have scalar-relativistic core potentials, and lighter ones no relativity.", "search": "The learned potential OrbMol-v2 searched each molecule's shapes, conformers and spins. It sought the path from random guesses with the bonds half made, and by drawing the free molecules together, and followed each saddle down on both sides. Isomers of one complex are taken to interconvert freely.", "structures": "The lowest few forms of each molecule and the lowest path's saddles were relaxed in ωB97X-D3(BJ), in def2-TZVP with def2-SVP on C and H. So were that path's intermediates, and the reactants' complex and the deepest one where the potential binds them by over 34 kJ/mol, in one whole spin. That functional also gave the harmonic vibrations (by finite differences), the dipoles, the Mayer bond orders and the Hirshfeld charges, whose free atoms are spherical, spin-restricted Hartree–Fock ones.", "energies": "Single points on those structures in def2-TZVPD, with no counterpoise correction. ωB97M-V is the main method, and each molecule has the spin that is lowest in it. Open shells are unrestricted, and so is a singlet saddle, pair's complex or molecule with a partly filled d shell, where ωB97X-D3(BJ) finds that lower. Those states were tested for stability only in that functional, from which the others start. The d⁰ molecules of Cr, Ru and Os were tested too, unless a doubt says otherwise, but are taken as open shells only where all four functionals prefer that by 8 kJ/mol or more, since exact exchange favours it. Other singlet molecules are restricted and untested. r²SCAN has no exact exchange, and usually puts barriers too low. Spin–orbit coupling is left out, but for the levels of free O, OH and halogen atoms, which are from separate first-order PBE0 runs in our DFT code.", "CCSD(T)": "On restricted Hartree–Fock orbitals with a frozen core, in def2-TZVPP, plus MP2's change on going to def2-QZVPP. It isn't extrapolated to a complete basis. Transition metals' outer s and p shells, and the d shells of Ga to Br and In to I, are correlated in these valence bases with no counterpoise correction, which overbinds their saddles and complexes (by up to 26 kJ/mol, or 39%, in a few tests in MP2).", "thermal_terms": "Ideal gases at 1 bar, of rigid rotors with unscaled harmonic vibrations, each in one conformer. The entropy of modes under about 100 cm⁻¹ is damped by Grimme's formula. All the methods share these terms.", "rates": "Transition-state theory from the free reactants over each saddle, with Eckart's tunnelling. That is in series with their meeting, as hard spheres 5 Å across, and with the products' parting, by detailed balance with such a meeting (or for a single product, with its falling apart at kT/h). They're forward rates, in the limit of high pressure, with any complex in a steady state. An error of 10 kJ/mol changes one eightfold at 300 °C. The shared entropies' error can be tenfold too, and isn't in the spread."}, "known_errors": ["Against measurements on small molecules, ωB97M-V missed three of our five marks. Its reaction enthalpies are off by 7 kJ/mol on average (8%) in 27 cases with no transition metal, which passed, and by 20 (24%) in 14 with one, which missed. Its 16 rates of abstraction are off threefold on average, which passed. Its 12 other rates are off twentyfold, and their changes between like cases by 106%, which missed. The worst are its only two of transition metals: Ti(NMe2)4 with NH3 is ten million times too slow, for no known reason, and Fe(CO)4 with H2, which changes spin, 20,000 times too fast. Its 20 activation energies are off by 7 kJ/mol (42%), which missed. In that order CCSD(T), which lacks that Ti case, is off by 6%, 16%, elevenfold, eightfold and 21%. Four more cases have no calculated rate. Nearly all the rates are of silanes and germanes, and none is of Mo, W, Ru, Rh or Ir, nor of an exchange between centres, a silylation, an addition to an oxo or a transfer of O.", "In 47 random cases with a rate, most of them small, a separate search from other random starts gave one over ten times higher in 1 (2%), by 300,000 times, and over ten times lower in 2.", "DFT refines only the potential's lowest saddle for a stage, unless that fails. "], "molecules": {"HfI4": {"spin": "singlet", "reacting_bonds": ["Hf–I 2.64 Å, order 1.26"], "charges_e": ["Hf +0.39"], "dipole_D": 0.0, "symmetry_number": 12}, "SiH4": {"spin": "singlet", "reacting_bonds": ["H–Si 1.48 Å, order 0.96"], "dipole_D": 0.0, "symmetry_number": 12}, "Hf(SiH3)I3": {"spin": "singlet", "reacting_bonds": ["Hf–Si 2.68 Å, order 1.00"], "charges_e": ["Hf +0.40"], "dipole_D": 1.05, "symmetry_number": 3}, "HI": {"spin": "singlet", "reacting_bonds": ["H–I 1.61 Å, order 0.99"], "dipole_D": 0.51, "symmetry_number": 1}}, "reaction_enthalpy_at_298_K_kJ_mol": {"ωB97M-V": 186.6, "PW6B95-D3(BJ)": 189.0, "PBE0-D3(BJ)": 181.8, "r²SCAN-D4": 188.3, "CCSD(T)": 191.7, "range": "9.9 kJ/mol, 5% of their mean size", "signs": "agree"}, "of_which_zero_point_kJ_mol": -6.5, "reaction_entropy_at_298_K_J_mol_K": 30.2, "ωB97M-V_reaction_free_energy_at_1_bar_kJ_mol": {"100 °C": 175.3, "200 °C": 172.1, "300 °C": 168.6, "400 °C": 165.0}, "paths": [{"whole_spin": "singlet", "tries": 192, "path": "The lowest found. A lower one may exist.", "stages": [{"saddle_between": "the reactants' complex and the products' complex, by descents in DFT", "imaginary_mode_cm-1": "582i", "enthalpy_over_the_free_reactants_at_298_K_kJ_mol": {"ωB97M-V": 198.7, "PW6B95-D3(BJ)": 187.7, "PBE0-D3(BJ)": 177.0, "r²SCAN-D4": 191.0, "CCSD(T)": 198.5, "range": "21.7 kJ/mol, 11% of their mean size", "signs": "agree"}, "of_which_zero_point_kJ_mol": -5.2, "entropy_at_298_K_J_mol_K": -115.5, "parting": ["Hf–I 3.02 Å, order 0.46", "H–Si 2.22 Å, order 0.10"], "forming": ["Hf–Si 2.74 Å, order 0.90", "H–I 1.66 Å, order 0.77"], "charge_on_the_first_reactants_atoms_e": 0.08, "structure_Å": "Hf 0.00 0.00 0.00; I -0.84 0.55 -2.47; I 0.21 2.98 0.43; I -0.69 -2.55 0.20; I 2.59 -0.14 0.62; Si -1.82 0.20 2.05; H -3.14 -0.28 1.56; H -2.09 1.55 2.65; H -1.37 -0.64 3.18; H -0.81 2.05 1.35"}]}], "rates": {"°C": [100, 200, 300, 400], "log10_rate_constant_cm3_per_molecule_and_s": {"ωB97M-V": [-40.2, -34.2, -30.3, -27.4], "PW6B95-D3(BJ)": [-38.8, -33.1, -29.3, -26.7], "PBE0-D3(BJ)": [-37.3, -31.9, -28.3, -25.8], "r²SCAN-D4": [-39.2, -33.4, -29.6, -26.9], "CCSD(T)": [-40.2, -34.2, -30.2, -27.4], "range": [2.9, 2.3, 2.0, 1.6]}, "ωB97M-V_log10_chance_per_collision": [-30.8, -24.9, -21.0, -18.2], "ωB97M-V_limited_at_300_°C_by": "a saddle", "ωB97M-V_tunnelling_factor_at_the_highest_saddle": [1.2, 1.1, 1.1, 1.1]}, "run_times": ["search over shapes, conformers and spins, with the learned potential OrbMol-v2, 4 runs (2 to 8 atoms): 7 to 14 s each on 4 vCPUs (AMD EPYC, Intel Xeon).", "ωB97X-D3(BJ) relaxations and vibrations, and single points in four functionals, in PySCF, 2 runs (5 to 8 atoms): 300 to 308 s each on 8 vCPUs (AMD EPYC).", "ωB97X-D3(BJ) relaxations and vibrations, and single points in four functionals, in PySCF, 2 runs (2 to 5 atoms): 11 to 24 s each on 4 vCPUs (AMD EPYC).", "search for a reaction's path, with the learned potential OrbMol-v2, 2 runs (10 atoms): 244 to 354 s each on 16 vCPUs (AMD EPYC).", "ωB97X-D3(BJ) saddle search and vibrations, and single points in four functionals, in PySCF (10 atoms): 3,363 s on 8 vCPUs (AMD EPYC).", "CCSD(T) in a triple-zeta basis, and MP2 in that and a quadruple-zeta one, in PySCF (10 atoms): 3,346 s on 32 vCPUs (AMD EPYC).", "CCSD(T) in a triple-zeta basis, and MP2 in that and a quadruple-zeta one, in PySCF, 2 runs (5 to 8 atoms): 1,367 to 2,189 s each on 16 vCPUs (AMD EPYC).", "CCSD(T) in a triple-zeta basis, and MP2 in that and a quadruple-zeta one, in PySCF, 2 runs (2 to 5 atoms): 5 to 38 s each on 4 vCPUs (AMD EPYC)."]}